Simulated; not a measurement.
{"series": "Selective deposition: MoCl₅ [molybdenum pentachloride] on a layer of each inhibitor on amorphous WO₃ with 4.1 OH per nm² (a model of tungsten's native oxide)", "what_changes": "the inhibitor", "about": "These values are gathered from the members' own records, and the series may have further members that aren't given here. A pair of members is compared in the methods that have both. The methods disagree on it if two put it in opposite orders, each by more than any stated margin, and it's otherwise too close to tell if one is within that margin. Signs are counted likewise. A percentage is null where the mean size is within the margin. Agreement between methods doesn't show that they're right.", "quantities": [{"quantity": "the whole precursor's adsorption energy on the full layer, in eV", "methods_and_checks": ["Plane-wave PAW DFT on slabs in the DFT code. Learned potentials proposed the structures, r²SCAN+rVV10 converged them, and any other method is a single point on those. Energies have no zero-point terms. Each member has the fastest of its searched reactions, by transition-state theory at 250 °C and 10 Pa, so the sort can change along the series. A product can fall back until its by-product leaves, or until a further step uses it up, which is assumed to take a second. An H atom that splits off an arriving molecule on a metal is assumed not to return. The layer is one packing in a small periodic cell, on an ideal slab, and a missing molecule repeats in every cell. A real layer has a range of gaps, and boundaries and dirt, and can spread aside to make room. A co-reactant can also change it, as by hydrolysing a silane's remaining ligands. So these numbers don't say whether a real film grows. No barrier in a layer has been checked against a measurement. Forty cases on layers were searched again, from another seed and with twice the effort. In r²SCAN+rVV10, 76 bound states moved by 0.06 eV on average (5% of the binding), and three were lower by 0.2 to 0.9 eV. 126 reactions' tops moved by 0.15 eV (13% of their mean distance from the gas's level): 12 were lower by 0.2 to 1.3 eV, and 14 higher by 0.2 to 1.0. So the fastest rate at 250 °C moved over a hundredfold on 17 of 75 faces. Both searches share their potentials and their rules for sites, and can miss the same path. These are calculated steps on ideal slabs, and no forecast of whether or where a film grows, even where the methods agree. A rule that we built on such steps called 22 of 50 published cases of selective deposition rightly (44%), where always saying “no selectivity” gets 25."], "members": [{"member": "AcOH [acetic acid]", "r²SCAN+rVV10": -1.13, "rev-vdW-DF2": -0.97, "optB88-vdW": -1.22, "HSE06-D3(BJ)": -1.31}, {"member": "BuPO₃H₂ [butylphosphonic acid]", "r²SCAN+rVV10": -0.96, "rev-vdW-DF2": -0.72, "optB88-vdW": -0.98, "HSE06-D3(BJ)": -1.24}, {"member": "BuSH [butanethiol]", "r²SCAN+rVV10": -0.67, "rev-vdW-DF2": -0.55, "optB88-vdW": -0.85, "HSE06-D3(BJ)": -0.8}, {"member": "EtOH [ethanol]", "r²SCAN+rVV10": -1.08, "rev-vdW-DF2": -0.86, "optB88-vdW": -1.14, "HSE06-D3(BJ)": -1.11}, {"member": "Si(nPr)(OMe)₃ [trimethoxy(propyl)silane]", "r²SCAN+rVV10": -0.55, "rev-vdW-DF2": -0.5, "optB88-vdW": -0.72, "HSE06-D3(BJ)": -0.67}, {"member": "SiMe₂(NMe₂)₂ [bis(dimethylamino)dimethylsilane]", "r²SCAN+rVV10": -0.68, "rev-vdW-DF2": -0.61, "optB88-vdW": -0.84, "HSE06-D3(BJ)": -0.82}, {"member": "SiMe₃(NMe₂) [(dimethylamino)trimethylsilane]", "r²SCAN+rVV10": -0.48, "rev-vdW-DF2": -0.44, "optB88-vdW": -0.64, "HSE06-D3(BJ)": -0.64}, {"member": "hexyne [3-hexyne]", "r²SCAN+rVV10": -0.77, "rev-vdW-DF2": -0.67, "optB88-vdW": -0.96, "HSE06-D3(BJ)": -0.86}], "agreement": {"margin": 0.1, "all methods": {"on_each_member's_sign": {"agree": 8, "disagree": 0}, "on_each_pair's_order": {"agree": 19, "disagree": 1, "too_close_to_tell": 8}}, "rev-vdW-DF2 against r²SCAN+rVV10": {"on_each_member's_sign": {"agree": 8, "disagree": 0}, "on_each_pair's_order": {"agree": 21, "disagree": 0, "too_close_to_tell": 7}, "mean_difference": 0.125, "mean_absolute_difference_as_percent_of_the_mean_size": 15.8, "mean_absolute_difference_in_changes_between_members_as_percent_of_their_mean_size": 31.1}, "optB88-vdW against r²SCAN+rVV10": {"on_each_member's_sign": {"agree": 8, "disagree": 0}, "on_each_pair's_order": {"agree": 22, "disagree": 0, "too_close_to_tell": 6}, "mean_difference": -0.129, "mean_absolute_difference_as_percent_of_the_mean_size": 16.3, "mean_absolute_difference_in_changes_between_members_as_percent_of_their_mean_size": 24.9}, "HSE06-D3(BJ) against r²SCAN+rVV10": {"on_each_member's_sign": {"agree": 8, "disagree": 0}, "on_each_pair's_order": {"agree": 21, "disagree": 1, "too_close_to_tell": 6}, "mean_difference": -0.141, "mean_absolute_difference_as_percent_of_the_mean_size": 17.9, "mean_absolute_difference_in_changes_between_members_as_percent_of_their_mean_size": 28.6}}}, {"quantity": "the energy of the fastest reaction's top on the full layer, from the reactants, in eV"}, {"quantity": "the whole precursor's adsorption energy on the layer with one molecule missing, in eV", "methods_and_checks": ["Plane-wave PAW DFT on slabs in the DFT code. Learned potentials proposed the structures, r²SCAN+rVV10 converged them, and any other method is a single point on those. Energies have no zero-point terms. Each member has the fastest of its searched reactions, by transition-state theory at 250 °C and 10 Pa, so the sort can change along the series. A product can fall back until its by-product leaves, or until a further step uses it up, which is assumed to take a second. An H atom that splits off an arriving molecule on a metal is assumed not to return. The layer is one packing in a small periodic cell, on an ideal slab, and a missing molecule repeats in every cell. A real layer has a range of gaps, and boundaries and dirt, and can spread aside to make room. A co-reactant can also change it, as by hydrolysing a silane's remaining ligands. So these numbers don't say whether a real film grows. No barrier in a layer has been checked against a measurement. Forty cases on layers were searched again, from another seed and with twice the effort. In r²SCAN+rVV10, 76 bound states moved by 0.06 eV on average (5% of the binding), and three were lower by 0.2 to 0.9 eV. 126 reactions' tops moved by 0.15 eV (13% of their mean distance from the gas's level): 12 were lower by 0.2 to 1.3 eV, and 14 higher by 0.2 to 1.0. So the fastest rate at 250 °C moved over a hundredfold on 17 of 75 faces. Both searches share their potentials and their rules for sites, and can miss the same path. These are calculated steps on ideal slabs, and no forecast of whether or where a film grows, even where the methods agree. A rule that we built on such steps called 22 of 50 published cases of selective deposition rightly (44%), where always saying “no selectivity” gets 25."], "members": [{"member": "AcOH [acetic acid]", "r²SCAN+rVV10": -1.09, "rev-vdW-DF2": -0.94, "optB88-vdW": -1.15, "HSE06-D3(BJ)": -1.21}, {"member": "BuPO₃H₂ [butylphosphonic acid]", "r²SCAN+rVV10": -1.02, "rev-vdW-DF2": -0.79, "optB88-vdW": -1.02, "HSE06-D3(BJ)": -1.32}, {"member": "BuSH [butanethiol]", "r²SCAN+rVV10": -1.34, "rev-vdW-DF2": -1.21, "optB88-vdW": -1.55, "HSE06-D3(BJ)": -1.53}, {"member": "EtOH [ethanol]", "r²SCAN+rVV10": -1.06, "rev-vdW-DF2": -0.86, "optB88-vdW": -1.11, "HSE06-D3(BJ)": -1.14}, {"member": "Si(nPr)(OMe)₃ [trimethoxy(propyl)silane]", "r²SCAN+rVV10": -0.95, "rev-vdW-DF2": -0.85, "optB88-vdW": -1.1, "HSE06-D3(BJ)": -1.07}, {"member": "SiMe₂(NMe₂)₂ [bis(dimethylamino)dimethylsilane]", "r²SCAN+rVV10": -1.87, "rev-vdW-DF2": -1.6, "optB88-vdW": -1.89, "HSE06-D3(BJ)": -1.86}, {"member": "SiMe₃(NMe₂) [(dimethylamino)trimethylsilane]", "r²SCAN+rVV10": -0.89, "rev-vdW-DF2": -0.71, "optB88-vdW": -0.99, "HSE06-D3(BJ)": -1.0}, {"member": "hexyne [3-hexyne]", "r²SCAN+rVV10": -0.93, "rev-vdW-DF2": -0.7, "optB88-vdW": -1.04, "HSE06-D3(BJ)": -0.98}], "agreement": {"margin": 0.1, "all methods": {"on_each_member's_sign": {"agree": 8, "disagree": 0}, "on_each_pair's_order": {"agree": 16, "disagree": 1, "too_close_to_tell": 11}}, "rev-vdW-DF2 against r²SCAN+rVV10": {"on_each_member's_sign": {"agree": 8, "disagree": 0}, "on_each_pair's_order": {"agree": 17, "disagree": 0, "too_close_to_tell": 11}, "mean_difference": 0.186, "mean_absolute_difference_as_percent_of_the_mean_size": 16.3, "mean_absolute_difference_in_changes_between_members_as_percent_of_their_mean_size": 20.8}, "optB88-vdW against r²SCAN+rVV10": {"on_each_member's_sign": {"agree": 8, "disagree": 0}, "on_each_pair's_order": {"agree": 16, "disagree": 0, "too_close_to_tell": 12}, "mean_difference": -0.0875, "mean_absolute_difference_as_percent_of_the_mean_size": 7.7, "mean_absolute_difference_in_changes_between_members_as_percent_of_their_mean_size": 25.0}, "HSE06-D3(BJ) against r²SCAN+rVV10": {"on_each_member's_sign": {"agree": 8, "disagree": 0}, "on_each_pair's_order": {"agree": 19, "disagree": 0, "too_close_to_tell": 9}, "mean_difference": -0.12, "mean_absolute_difference_as_percent_of_the_mean_size": 10.7, "mean_absolute_difference_in_changes_between_members_as_percent_of_their_mean_size": 32.0}}}, {"quantity": "the energy of the fastest reaction's top on the layer with one molecule missing, from the reactants, in eV"}]}